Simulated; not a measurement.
{"subject": "Diffusion of Cl along the Σ9 (221)[1-10] symmetric tilt boundary of Rh (fcc)", "series": ["Solutes and the host's own atoms diffusing along the Σ9 (221)[1-10] symmetric tilt boundary of Rh (fcc), in which the moving element changes", "Diffusion of Cl along grain boundaries of Rh (fcc), in which the boundary changes", "Diffusion of Cl along the Σ9 (221)[1-10] symmetric tilt boundary of metals, in which the host changes"], "method": "Plane-wave PAW r²SCAN, at a cutoff of 450 eV, with no spin–orbit coupling, zero-point energy, tunnelling or entropy. The periodic cell has 152 sites and one defect, 9.7 Å from its images. Its size is fixed, as are the atoms at its second boundary, 12.3 Å away. The perfect crystal's cell has 108 sites, and meshes that are about as dense. A learned potential proposed the defect's forms and the hops between them, some of several atoms at once, within about 4.5 Å of the boundary. An optimiser of ours then relaxed on r²SCAN's forces the forms that might be lowest, and the forms and saddles of the lowest routes, aiming at 0.03 eV/Å, on 4 k-points and with a Gaussian smearing of 0.25 eV. Those runs had no spin. It passed by those of the host's hops that the potential, corrected by the case's DFT results, put about 0.3 eV or more under their route's top. Hops in which atoms pass from site to site in a ring round the cell were left out. Each relaxed hop was traced from end to end, in steps that move no atom by more than about 1 Å, so a short one may have no points but its ends and its top. No frequencies were calculated. Each energy is a single point on 28 k-points, with a search for lower electronic states, extrapolated from a smearing of 0.15 eV. There the program solves a few k-points and interpolates to the rest, and the search's trials take a coarser mesh. The other methods are such single points on r²SCAN's deciding structures, on 28 k-points, scaled to their own volume of Rh: PBEsol (390 eV, lengths × 0.9943) and RPBE (390 eV, lengths × 1.0142). Lengths, charges and moments are r²SCAN's. A route is a chain of hops that carries Cl on without end, at least partly along the named direction, and its migration barrier is its highest point over that defect's lowest form. A guest and its vacancy or extra atom travel together, within about half the cell's width, so routes on which they part are left out. Each activation energy counts from the lowest state in its own cell, so where the boundary binds the mover it can have a higher one than the crystal and still carry more. An activation energy adds the cost of forming that defect from the lowest state of Cl in the same cell, with the host's atoms taken from or given to the perfect crystal.", "known_errors": "In random cases without a gap, a second search, twice as hard and on another potential, changed the easiest direction's value by 0.03 eV on average (2% of the mean value), and by over 0.1 eV in 4 of 32, and the other direction's by 0.02 eV on average (1% of the mean value), and by over 0.1 eV in 3 of 32. In tests, mostly of metals' grain boundaries, a new search in a cell of about twice the area changed the easiest direction's value by 0.15 eV on average (8% of the mean value), and by over 0.1 eV in 7 of 12, and the other direction's by 0.13 eV on average (6% of the mean value), and by over 0.1 eV in 3 of 11. One ordered boundary or interface at 0 K isn't a real one, which is more disordered and has many routes.", "lab_check": "This sort missed its lab check, of activation energies in metals. Differences between guests in one metal were off by 0.41 eV, or 148% of their measured size. Differences between metals' self-diffusion were off by 0.50 eV, or 54% of their measured size. Most guests' measurements are of the triple product, which includes segregation, and were compared with the route's top over the guest in the perfect crystal. The median of three of our higher-energy boundaries stood for a polycrystal. Each was taken in its easiest direction, though a real polycrystal needs the harder ones too.", "clean_boundary": {"method": "r²SCAN", "crystal": "fcc", "sigma": 9, "disorientation_deg": 38.94, "energy_J_m2": 1.179, "excess_volume_A": 0.27, "work_of_separation_J_m2": 3.84, "roomiest_hole_radius_A": 2.08, "roomiest_hole_radius_in_the_bulk_A": 1.9, "repeat_in_coincidence_cells": 1, "found_by": "A search of 1,850 trials on interatomic potentials, ranked by the learned PET-MAD, varied the grains' slide, the boundary's number of atoms and its repeat, at the crystal's composition. r²SCAN relaxed the lowest candidates, and this is the lowest of those that ended soundly, or the simplest that ties with it."}, "in_the_perfect_crystal": [{"defect": "Cl on a site", "searched": {"PET-MAD": {"starts": 5, "forms": 1}, "r²SCAN": {"forms": 1}}, "forms": [{"form": "A", "Cl": {"neighbours_A": {"Rh": [2.41, 2.41, 2.41, 2.41]}, "next_atom_beyond_those_A": 2.79, "Voronoi_volume_A3": 14.2, "from_the_nearest_Rh_site_A": 0.52, "Bader_charge_e": -0.4}, "over_the_lowest_form_eV": {"r²SCAN": 0.0}}], "lowest_form_over_the_lowest_state_of_Cl_here_eV": {"r²SCAN": 0.0, "PBEsol": 0.0, "RPBE": 0.0}}, {"defect": "Cl in place of Rh, with one Rh vacancy", "searched": {"PET-MAD": {"starts": 20, "forms": 5, "paths": 13}, "r²SCAN": {"forms": 2, "paths": 1, "further_tops_looked_at": 1}}, "forms": [{"form": "A", "Cl": {"neighbours_A": {"Rh": [2.36, 2.36, 2.36, 2.36]}, "next_atom_beyond_those_A": 3.04, "Voronoi_volume_A3": 17.0, "from_the_nearest_Rh_site_A": 1.34, "Bader_charge_e": -0.42}, "emptiest_Rh_site_before_it_was_emptied": {"neighbours_A": {"Rh": [2.69, 2.69, 2.69, 2.69, 2.69, 2.69, 2.69, 2.69, 2.69, 2.69, 2.69, 2.69]}, "next_atom_beyond_those_A": 3.8, "Voronoi_volume_A3": 13.7}, "nearest_atom_to_that_site_now_A": 1.35, "Cl_to_that_A": 1.35, "over_the_lowest_form_eV": {"r²SCAN": 0.0}}, {"form": "B", "Cl": {"neighbours_A": {"Rh": [2.41, 2.41, 2.42, 2.42]}, "next_atom_beyond_those_A": 2.76, "Voronoi_volume_A3": 14.3, "from_the_nearest_Rh_site_A": 0.54, "Bader_charge_e": -0.41}, "emptiest_Rh_site_before_it_was_emptied": {"neighbours_A": {"Rh": [2.69, 2.69, 2.69, 2.69, 2.69, 2.69, 2.69, 2.69, 2.69, 2.69, 2.69, 2.69]}, "next_atom_beyond_those_A": 3.8, "Voronoi_volume_A3": 13.7}, "nearest_atom_to_that_site_now_A": 2.59, "Cl_to_that_A": 4.21, "over_the_lowest_form_eV": {"r²SCAN": 1.24}}], "lowest_form_over_the_lowest_state_of_Cl_here_eV": {"r²SCAN": 0.44, "PBEsol": 0.79, "RPBE": 0.46}, "main_hops": [{"hop": 1, "between_forms": ["A", "B"], "atoms_that_move_A": [["Rh", 2.57], ["Cl", 1.02]], "Cl_at_the_top": {"neighbours_A": {"Rh": [2.35, 2.37, 2.38, 2.38, 2.45]}, "next_atom_beyond_those_A": 2.99, "Voronoi_volume_A3": 15.2, "Bader_charge_e": -0.4}, "top_over_its_two_ends_eV": {"r²SCAN": [2.29, 1.04]}, "top_over_the_lowest_form_eV": {"r²SCAN": 2.29}}], "lowest_route_in_any_direction": {"hops_in_a_repeat": 4, "repeat_A": 2.69, "highest_hop": 1, "migration_barrier_eV": {"r²SCAN": 2.29, "PBEsol": 2.39, "RPBE": 2.13}}}, {"defect": "Cl as an interstitial, or on a site beside an interstitial Rh atom", "searched": {"PET-MAD": {"starts": 44, "forms": 3, "paths": 24}, "r²SCAN": {"forms": 2, "paths": 1}}, "forms": [{"form": "A", "Cl": {"neighbours_A": {"Rh": [2.15, 2.15, 2.15, 2.15, 2.15, 2.15]}, "next_atom_beyond_those_A": 3.34, "Voronoi_volume_A3": 9.9, "from_the_nearest_Rh_site_A": 1.9, "Bader_charge_e": -0.42}, "over_the_lowest_form_eV": {"r²SCAN": 0.0}}, {"form": "B", "Cl": {"neighbours_A": {"Rh": [2.06, 2.06, 2.06, 2.06]}, "next_atom_beyond_those_A": 3.18, "Voronoi_volume_A3": 11.9, "from_the_nearest_Rh_site_A": 1.65, "Bader_charge_e": -0.31}, "over_the_lowest_form_eV": {"r²SCAN": 0.41}}], "lowest_form_over_the_lowest_state_of_Cl_here_eV": {"r²SCAN": 2.51, "PBEsol": 2.51, "RPBE": 2.36}, "main_hops": [{"hop": 1, "between_forms": ["B", "A"], "atoms_that_move_A": [["Cl", 1.65]], "Cl_at_the_top": {"neighbours_A": {"Rh": [2.04, 2.04, 2.04, 2.41, 2.61, 2.61, 2.62]}, "next_atom_beyond_those_A": 3.12, "Voronoi_volume_A3": 11.1, "Bader_charge_e": -0.4}, "top_over_its_two_ends_eV": {"r²SCAN": [0.95, 1.36]}, "top_over_the_lowest_form_eV": {"r²SCAN": 1.36}}], "lowest_route_in_any_direction": {"hops_in_a_repeat": 2, "repeat_A": 2.69, "highest_hop": 1, "migration_barrier_eV": {"r²SCAN": 1.36, "PBEsol": 1.51, "RPBE": 1.23}}}], "at_the_boundary": [{"defect": "Cl on a site", "searched": {"PET-MAD": {"starts": 23, "forms": 7}, "r²SCAN": {"forms": 3}}, "forms": [{"form": "A", "Cl": {"height_A": 0.48, "neighbours_A": {"Rh": [2.34, 2.38, 2.39]}, "next_atom_beyond_those_A": 2.68, "Voronoi_volume_A3": 15.8, "from_the_nearest_Rh_site_A": 0.68, "Bader_charge_e": -0.41}, "over_the_lowest_form_eV": {"r²SCAN": 0.0}}], "lowest_form_over_the_lowest_state_of_Cl_here_eV": {"r²SCAN": 0.0, "PBEsol": 0.0, "RPBE": 0.0}}, {"defect": "Cl in place of Rh, with one Rh vacancy", "searched": {"PET-MAD": {"starts": 176, "forms": 134, "paths": 405}, "r²SCAN": {"forms": 7, "paths": 4, "further_tops_looked_at": 15}}, "forms": [{"form": "A", "Cl": {"height_A": 0.36, "neighbours_A": {"Rh": [2.42, 2.42, 2.43, 2.5]}, "next_atom_beyond_those_A": 2.89, "Voronoi_volume_A3": 17.6, "from_the_nearest_Rh_site_A": 1.02, "Bader_charge_e": -0.42}, "emptiest_Rh_site_before_it_was_emptied": {"height_A": 0.55, "neighbours_A": {"Rh": [2.49, 2.6, 2.6, 2.62, 2.64, 2.64, 2.65, 2.65, 2.69, 2.69]}, "next_atom_beyond_those_A": 3.67, "Voronoi_volume_A3": 14.1}, "nearest_atom_to_that_site_now_A": 1.86, "Cl_to_that_A": 1.86, "over_the_lowest_form_eV": {"r²SCAN": 0.0}}, {"form": "B", "Cl": {"height_A": 0.8, "neighbours_A": {"Rh": [2.35, 2.43, 2.47, 2.47, 2.62]}, "next_atom_beyond_those_A": 3.2, "Voronoi_volume_A3": 17.7, "from_the_nearest_Rh_site_A": 1.39, "Bader_charge_e": -0.42}, "emptiest_Rh_site_before_it_was_emptied": {"height_A": 1.1, "neighbours_A": {"Rh": [2.49, 2.6, 2.6, 2.67, 2.67, 2.69, 2.69, 2.69, 2.76, 2.76]}, "next_atom_beyond_those_A": 3.26, "Voronoi_volume_A3": 14.9}, "nearest_atom_to_that_site_now_A": 1.39, "Cl_to_that_A": 1.39, "over_the_lowest_form_eV": {"r²SCAN": 0.04}}, {"form": "C", "Cl": {"height_A": 0.35, "neighbours_A": {"Rh": [2.43, 2.43, 2.45, 2.45]}, "next_atom_beyond_those_A": 2.92, "Voronoi_volume_A3": 17.1, "from_the_nearest_Rh_site_A": 0.98, "Bader_charge_e": -0.42}, "emptiest_Rh_site_before_it_was_emptied": {"height_A": 0.55, "neighbours_A": {"Rh": [2.49, 2.6, 2.6, 2.62, 2.64, 2.64, 2.65, 2.65, 2.69, 2.69]}, "next_atom_beyond_those_A": 3.67, "Voronoi_volume_A3": 14.1}, "nearest_atom_to_that_site_now_A": 1.8, "Cl_to_that_A": 1.93, "host_atoms_well_off_their_sites": 1, "over_the_lowest_form_eV": {"r²SCAN": 0.08}}, {"form": "D", "Cl": {"height_A": 0.39, "neighbours_A": {"Rh": [2.31, 2.35, 2.37, 2.43, 2.44]}, "next_atom_beyond_those_A": 3.08, "Voronoi_volume_A3": 15.6, "from_the_nearest_Rh_site_A": 1.24, "Bader_charge_e": -0.45}, "emptiest_Rh_site_before_it_was_emptied": {"height_A": 0.55, "neighbours_A": {"Rh": [2.49, 2.6, 2.6, 2.62, 2.64, 2.64, 2.65, 2.65, 2.69, 2.69]}, "next_atom_beyond_those_A": 3.67, "Voronoi_volume_A3": 14.1}, "nearest_atom_to_that_site_now_A": 1.51, "Cl_to_that_A": 1.51, "host_atoms_well_off_their_sites": 1, "over_the_lowest_form_eV": {"r²SCAN": 0.43}}, {"form": "E", "Cl": {"height_A": 0.94, "neighbours_A": {"Rh": [2.32, 2.37, 2.44, 2.45, 2.5]}, "next_atom_beyond_those_A": 3.0, "Voronoi_volume_A3": 15.8, "from_the_nearest_Rh_site_A": 1.06, "Bader_charge_e": -0.42}, "emptiest_Rh_site_before_it_was_emptied": {"height_A": 1.1, "neighbours_A": {"Rh": [2.49, 2.6, 2.6, 2.67, 2.67, 2.69, 2.69, 2.69, 2.76, 2.76]}, "next_atom_beyond_those_A": 3.26, "Voronoi_volume_A3": 14.9}, "nearest_atom_to_that_site_now_A": 1.39, "Cl_to_that_A": 1.66, "host_atoms_well_off_their_sites": 1, "over_the_lowest_form_eV": {"r²SCAN": 0.64}}, {"form": "F", "Cl": {"height_A": 0.46, "neighbours_A": {"Rh": [2.26, 2.32, 2.33, 2.51]}, "next_atom_beyond_those_A": 2.82, "Voronoi_volume_A3": 15.3, "from_the_nearest_Rh_site_A": 0.73, "Bader_charge_e": -0.43}, "emptiest_Rh_site_before_it_was_emptied": {"height_A": 1.1, "neighbours_A": {"Rh": [2.49, 2.6, 2.6, 2.67, 2.67, 2.69, 2.69, 2.69, 2.76, 2.76]}, "next_atom_beyond_those_A": 3.26, "Voronoi_volume_A3": 14.9}, "nearest_atom_to_that_site_now_A": 2.39, "Cl_to_that_A": 2.99, "over_the_lowest_form_eV": {"r²SCAN": 1.01}}], "lowest_form_over_the_lowest_state_of_Cl_here_eV": {"r²SCAN": 0.44, "PBEsol": 0.6, "RPBE": 0.39}, "main_hops": [{"hop": 1, "between_forms": ["F", "E"], "atoms_that_move_A": [["Cl", 2.19], ["Rh", 1.47]], "Cl_at_the_top": {"height_A": 0.28, "neighbours_A": {"Rh": [2.18, 2.18, 2.24]}, "next_atom_beyond_those_A": 2.59, "Voronoi_volume_A3": 17.0, "Bader_charge_e": -0.41}, "top_over_its_two_ends_eV": {"r²SCAN": [0.41, 0.78]}, "top_over_the_lowest_form_eV": {"r²SCAN": 1.43}}, {"hop": 2, "between_forms": ["C", "D"], "atoms_that_move_A": [["Rh", 2.51], ["Cl", 1.96], ["Rh", 0.91], ["Rh", 0.85]], "Cl_at_the_top": {"height_A": 0.83, "neighbours_A": {"Rh": [2.37, 2.39, 2.4, 2.6, 2.63, 2.65, 2.9, 2.97]}, "next_atom_beyond_those_A": 3.01, "Voronoi_volume_A3": 14.5, "Bader_charge_e": -0.45}, "top_over_its_two_ends_eV": {"r²SCAN": [1.37, 1.01]}, "top_over_the_lowest_form_eV": {"r²SCAN": 1.45}}], "lowest_route_along_[1-10]": {"hops_in_a_repeat": 6, "repeat_A": {"[1-10]": 2.69, "[11-4]": 0.0}, "highest_hop": 2, "migration_barrier_eV": {"r²SCAN": 1.45, "PBEsol": 1.38, "RPBE": 1.33}}, "lowest_route_along_[11-4]": {"hops_in_a_repeat": 10, "repeat_A": {"[1-10]": 2.69, "[11-4]": 8.06}, "highest_hop": 2, "migration_barrier_eV": {"r²SCAN": 1.45, "PBEsol": 1.56, "RPBE": 1.33}}}, {"defect": "Cl as an interstitial, or on a site beside an interstitial Rh atom", "searched": {"PET-MAD": {"starts": 140, "forms": 29, "paths": 720}, "r²SCAN": {"forms": 10, "paths": 15, "further_tops_looked_at": 18}}, "forms": [{"form": "A", "Cl": {"height_A": 0.51, "neighbours_A": {"Rh": [2.24, 2.29, 2.3, 2.3, 2.34, 2.34, 2.77, 2.77]}, "next_atom_beyond_those_A": 3.4, "Voronoi_volume_A3": 11.8, "from_the_nearest_Rh_site_A": 2.03, "Bader_charge_e": -0.44}, "over_the_lowest_form_eV": {"r²SCAN": 0.0}}, {"form": "B", "Cl": {"height_A": 0.85, "neighbours_A": {"Rh": [2.18, 2.2, 2.23, 2.23, 2.23]}, "next_atom_beyond_those_A": 3.0, "Voronoi_volume_A3": 12.6, "from_the_nearest_Rh_site_A": 1.85, "Bader_charge_e": -0.39}, "over_the_lowest_form_eV": {"r²SCAN": 0.41}}, {"form": "C", "Cl": {"height_A": 0.69, "neighbours_A": {"Rh": [2.28, 2.34, 2.34, 2.41]}, "next_atom_beyond_those_A": 2.82, "Voronoi_volume_A3": 14.6, "from_the_nearest_Rh_site_A": 0.66, "Bader_charge_e": -0.42}, "Rh_atom_farthest_off_a_site": {"height_A": 0.23, "neighbours_A": {"Rh": [2.37, 2.38, 2.5, 2.5, 2.51, 2.74, 2.74], "Cl": [2.41]}, "next_atom_beyond_those_A": 3.2, "Voronoi_volume_A3": 13.4, "from_the_nearest_Rh_site_A": 1.76}, "Cl_to_that_A": 2.41, "host_atoms_well_off_their_sites": 1, "over_the_lowest_form_eV": {"r²SCAN": 0.51}}, {"form": "D", "Cl": {"height_A": 0.72, "neighbours_A": {"Rh": [2.29, 2.33, 2.39]}, "next_atom_beyond_those_A": 2.64, "Voronoi_volume_A3": 15.4, "from_the_nearest_Rh_site_A": 0.67, "Bader_charge_e": -0.42}, "Rh_atom_farthest_off_a_site": {"height_A": 0.36, "neighbours_A": {"Rh": [2.35, 2.37, 2.4, 2.45, 2.51, 2.53, 2.57, 2.59]}, "next_atom_beyond_those_A": 3.34, "Voronoi_volume_A3": 12.9, "from_the_nearest_Rh_site_A": 1.98}, "Cl_to_that_A": 4.18, "host_atoms_well_off_their_sites": 1, "over_the_lowest_form_eV": {"r²SCAN": 1.36}}, {"form": "E", "Cl": {"height_A": 0.05, "neighbours_A": {"Rh": [2.29, 2.34, 2.36, 2.38, 2.38]}, "next_atom_beyond_those_A": 2.71, "Voronoi_volume_A3": 13.7, "from_the_nearest_Rh_site_A": 0.8, "Bader_charge_e": -0.44}, "Rh_atom_farthest_off_a_site": {"height_A": 0.23, "neighbours_A": {"Rh": [2.36, 2.39, 2.42, 2.45, 2.53, 2.54, 2.58, 2.61]}, "next_atom_beyond_those_A": 3.28, "Voronoi_volume_A3": 13.1, "from_the_nearest_Rh_site_A": 1.84}, "Cl_to_that_A": 4.73, "host_atoms_well_off_their_sites": 2, "over_the_lowest_form_eV": {"r²SCAN": 1.55}}], "lowest_form_over_the_lowest_state_of_Cl_here_eV": {"r²SCAN": 0.64, "PBEsol": 0.52, "RPBE": 0.66}, "main_hops": [{"hop": 1, "between_forms": ["A", "B"], "atoms_that_move_A": [["Cl", 1.46]], "Cl_at_the_top": {"height_A": 0.71, "neighbours_A": {"Rh": [2.17, 2.19, 2.2, 2.28]}, "next_atom_beyond_those_A": 2.59, "Voronoi_volume_A3": 12.5, "Bader_charge_e": -0.43}, "top_over_its_two_ends_eV": {"r²SCAN": [0.59, 0.19]}, "top_over_the_lowest_form_eV": {"r²SCAN": 0.59}}, {"hop": 2, "between_forms": ["E", "D"], "atoms_that_move_A": [["Cl", 1.42], ["Rh", 1.2]], "Cl_at_the_top": {"height_A": 0.11, "neighbours_A": {"Rh": [2.31, 2.38, 2.42, 2.43, 2.49, 2.68]}, "next_atom_beyond_those_A": 2.99, "Voronoi_volume_A3": 14.3, "Bader_charge_e": -0.44}, "top_over_its_two_ends_eV": {"r²SCAN": [0.28, 0.48]}, "top_over_the_lowest_form_eV": {"r²SCAN": 1.83}}, {"hop": 3, "between_forms": ["C", "D"], "atoms_that_move_A": [["Rh", 2.37], ["Rh", 2.3], ["Rh", 1.97]], "Rh_at_the_top": {"height_A": 1.61, "neighbours_A": {"Rh": [2.38, 2.44, 2.46, 2.5, 2.57, 2.6, 2.73, 2.79]}, "next_atom_beyond_those_A": 3.07, "Voronoi_volume_A3": 14.3, "Bader_charge_e": 0.02}, "top_over_its_two_ends_eV": {"r²SCAN": [1.53, 0.69]}, "top_over_the_lowest_form_eV": {"r²SCAN": 2.04}}], "lowest_route_along_[1-10]": {"hops_in_a_repeat": 2, "repeat_A": {"[1-10]": 2.69, "[11-4]": 0.0}, "highest_hop": 1, "migration_barrier_eV": {"r²SCAN": 0.59, "PBEsol": 0.61, "RPBE": 0.49}}, "lowest_route_along_[11-4]": {"hops_in_a_repeat": 12, "repeat_A": {"[1-10]": 2.69, "[11-4]": 8.06}, "highest_hop": 3, "migration_barrier_eV": {"r²SCAN": 2.04, "PBEsol": 2.4, "RPBE": 1.84}}}], "result": {"in the perfect crystal": {"carried_in_r²SCAN_by": "Cl in place of Rh, with one Rh vacancy", "activation_energy_eV": {"r²SCAN": 2.73, "PBEsol": 3.18, "RPBE": 2.6}}, "along [1-10]": {"carried_in_r²SCAN_by": "Cl as an interstitial, or on a site beside an interstitial Rh atom", "activation_energy_eV": {"r²SCAN": 1.24, "PBEsol": 1.13, "RPBE": 1.15}}, "along [11-4]": {"carried_in_r²SCAN_by": "Cl in place of Rh, with one Rh vacancy", "activation_energy_eV": {"r²SCAN": 1.88, "PBEsol": 2.17, "RPBE": 1.72}}, "segregation_energy_eV_negative_if_bound": {"r²SCAN": -1.22, "PBEsol": -1.2, "RPBE": -1.11}, "easiest_top_over_the_lowest_state_in_the_perfect_crystal_eV": {"r²SCAN": 0.01, "PBEsol": -0.07, "RPBE": 0.04}, "easiest_direction_less_the_perfect_crystal_eV": {"r²SCAN": -1.5, "PBEsol": -2.05, "RPBE": -1.45}, "agreement": "The methods agree on the sign. In r²SCAN, PBEsol and RPBE the activation energy is lower along the boundary. They span 0.60 eV, or 29% of the largest.", "with_the_segregation_energy_counted": {"about": "That difference plus the segregation energy is the change in the activation energy of the flux of Cl, while it's dilute and in equilibrium with the perfect crystal. A strongly bound one soon fills its sites, and then gains less.", "easiest_direction_less_the_perfect_crystal_eV": {"r²SCAN": -2.72, "PBEsol": -3.25, "RPBE": -2.56}, "agreement": "The methods agree on the sign. In r²SCAN, PBEsol and RPBE that flux has a lower activation energy along the boundary. They span 0.69 eV, or 21% of the largest."}, "log10_rates": {"about": "The common logarithm of (kT/h) exp(−E/kT), per second, with that activation energy as E. The prefactor is assumed, and entropies and correlation are left out, so it may be off by a few powers of ten.", "at_100_C": {"easiest direction": {"r²SCAN": -3.9, "PBEsol": -2.4, "RPBE": -2.6, "spread": 1.5}, "perfect crystal": {"r²SCAN": -24.0, "PBEsol": -30.1, "RPBE": -22.2, "spread": 7.9}}, "at_400_C": {"easiest direction": {"r²SCAN": 3.9, "PBEsol": 4.7, "RPBE": 4.5, "spread": 0.8}, "perfect crystal": {"r²SCAN": -7.3, "PBEsol": -10.7, "RPBE": -6.3, "spread": 4.4}}}}, "structures": {"of": "Cl as an interstitial, or on a site beside an interstitial Rh atom, at the boundary, relaxed in r²SCAN", "cell_A": [[5.3749, 8.0623, 0.0], [-5.3749, 8.0623, 0.0], [0.0, 0.0, 24.6096]], "boundary_at_z_A": 12.3, "symbols": "Rh Rh Rh Rh Rh Rh Rh Rh Rh Rh Rh Rh Rh Rh Rh Rh Rh Rh Rh Rh Rh Rh Rh Rh Rh Rh Rh Rh Rh Rh Rh Rh Rh Rh Rh Rh Rh Rh Rh Rh Rh Rh Rh Rh Rh Rh Rh Rh Rh Rh Rh Rh Rh Rh Rh Rh Rh Rh Rh Rh Rh Rh Rh Rh Rh Rh Rh Rh Rh Rh Rh Rh Rh Rh Rh Rh Rh Rh Rh Rh Rh Rh Rh Rh Rh Rh Rh Rh Rh Rh Rh Rh Rh Rh Rh Rh Rh Rh Rh Rh Rh Rh Rh Rh Rh Rh Rh Rh Rh Rh Rh Rh Rh Rh Rh Rh Rh Rh Rh Rh Rh Rh Rh Rh Rh Rh Rh Rh Rh Rh Rh Rh Rh Rh Rh Rh Rh Rh Rh Rh Rh Rh Rh Rh Rh Rh Rh Rh Rh Rh Rh Rh Cl", "lowest_form_A": [[-2.02, 10.11, 0.55], [-0.67, 12.27, 1.1], [-2.02, 14.61, 1.68], [-0.67, 10.58, 22.92], [-2.02, 8.24, 23.51], [-0.67, 14.14, 24.06], [0.67, 2.05, 0.55], [2.02, 4.21, 1.1], [0.67, 6.54, 1.68], [2.02, 2.51, 22.92], [0.67, 0.18, 23.51], [2.02, 6.08, 24.06], [0.67, 10.11, 0.55], [2.02, 12.27, 1.1], [0.67, 14.61, 1.68], [2.02, 10.58, 22.92], [0.67, 8.24, 23.51], [2.02, 14.14, 24.06], [3.36, 10.11, 0.55], [4.7, 12.27, 1.1], [3.36, 14.61, 1.68], [4.7, 10.58, 22.92], [3.36, 8.24, 23.51], [4.7, 14.14, 24.06], [-0.67, 8.73, 2.35], [-2.02, 10.98, 3.0], [-0.67, 13.23, 3.59], [-2.02, 15.46, 4.22], [-0.68, 9.63, 4.88], [-2.02, 11.89, 5.49], [-0.67, 14.11, 6.11], [-2.02, 8.27, 6.76], [-0.68, 10.53, 7.37], [-2.02, 12.76, 8.02], [-0.67, 14.99, 8.63], [-2.02, 9.18, 9.26], [-0.68, 11.43, 9.91], [-2.02, 13.61, 10.58], [-0.61, 15.9, 11.06], [-2.02, 10.06, 11.75], [-0.64, 13.98, 12.83], [-2.02, 11.88, 13.46], [-0.68, 9.56, 13.98], [-2.02, 15.34, 14.8], [-0.67, 13.17, 15.36], [-2.02, 10.94, 15.96], [-0.67, 8.72, 16.57], [-2.02, 14.54, 17.27], [-0.68, 12.3, 17.87], [-2.02, 10.07, 18.48], [-0.67, 15.92, 19.12], [-2.02, 13.65, 19.76], [-0.67, 11.42, 20.39], [-2.02, 9.19, 21.01], [-0.67, 15.01, 21.61], [-2.02, 12.76, 22.27], [2.02, 0.67, 2.35], [0.67, 2.92, 3.0], [2.02, 5.17, 3.59], [0.67, 7.39, 4.23], [2.02, 1.57, 4.88], [0.68, 3.83, 5.49], [2.02, 6.05, 6.11], [0.67, 0.2, 6.75], [2.02, 2.47, 7.37], [0.68, 4.71, 8.02], [2.02, 6.92, 8.63], [0.68, 1.12, 9.24], [2.02, 3.37, 9.9], [0.66, 5.55, 10.58], [1.95, 7.84, 11.06], [0.69, 2.0, 11.73], [1.98, 5.91, 12.83], [0.67, 3.83, 13.45], [2.02, 1.5, 13.98], [0.65, 7.37, 14.7], [2.01, 5.11, 15.37], [0.68, 2.89, 15.97], [2.02, 0.66, 16.57], [0.67, 6.49, 17.24], [2.02, 4.23, 17.87], [0.67, 2.01, 18.48], [2.02, 7.85, 19.12], [0.67, 5.6, 19.73], [2.01, 3.35, 20.39], [0.67, 1.13, 21.01], [2.02, 6.95, 21.61], [0.67, 4.7, 22.26], [2.01, 8.73, 2.35], [0.67, 10.98, 3.0], [2.02, 13.23, 3.6], [0.67, 15.46, 4.23], [2.01, 9.63, 4.88], [0.67, 11.89, 5.49], [2.01, 14.11, 6.13], [0.67, 8.27, 6.75], [2.01, 10.53, 7.36], [0.67, 12.77, 8.02], [2.02, 14.99, 8.67], [0.66, 9.18, 9.25], [1.99, 11.44, 9.87], [0.68, 13.61, 10.58], [2.03, 15.96, 11.19], [0.65, 10.07, 11.73], [2.0, 14.08, 12.85], [0.67, 11.89, 13.45], [1.95, 9.68, 14.1], [0.69, 15.44, 14.7], [2.01, 13.21, 15.35], [0.66, 10.96, 15.97], [2.01, 8.72, 16.61], [0.67, 14.55, 17.24], [2.01, 12.3, 17.86], [0.67, 10.07, 18.48], [2.02, 15.92, 19.11], [0.67, 13.66, 19.73], [2.01, 11.42, 20.38], [0.67, 9.2, 21.01], [2.02, 15.01, 21.61], [0.67, 12.76, 22.26], [4.7, 8.73, 2.35], [3.36, 10.98, 3.0], [4.7, 13.23, 3.6], [3.36, 15.45, 4.23], [4.7, 9.63, 4.88], [3.36, 11.89, 5.5], [4.7, 14.11, 6.13], [3.36, 8.26, 6.74], [4.71, 10.53, 7.36], [3.36, 12.78, 8.02], [4.7, 14.99, 8.67], [3.36, 9.19, 9.21], [4.73, 11.44, 9.87], [3.36, 13.61, 10.6], [4.69, 15.95, 11.19], [3.36, 10.31, 11.69], [4.71, 14.08, 12.85], [3.36, 11.98, 13.48], [4.76, 9.68, 14.1], [3.36, 15.45, 14.67], [4.71, 13.21, 15.35], [3.36, 10.98, 15.99], [4.7, 8.72, 16.61], [3.36, 14.56, 17.23], [4.71, 12.3, 17.86], [3.36, 10.08, 18.49], [4.7, 15.92, 19.11], [3.36, 13.66, 19.72], [4.7, 11.42, 20.38], [3.36, 9.2, 21.02], [4.7, 15.01, 21.61], [3.36, 12.76, 22.25], [3.36, 8.31, 12.81]], "top_of_the_easiest_route_A": [[-2.02, 10.11, 0.55], [-0.67, 12.27, 1.1], [-2.02, 14.61, 1.68], [-0.67, 10.58, 22.92], [-2.02, 8.24, 23.51], [-0.67, 14.14, 24.06], [0.67, 2.05, 0.55], [2.02, 4.21, 1.1], [0.67, 6.54, 1.68], [2.02, 2.51, 22.92], [0.67, 0.18, 23.51], [2.02, 6.08, 24.06], [0.67, 10.11, 0.55], [2.02, 12.27, 1.1], [0.67, 14.61, 1.68], [2.02, 10.58, 22.92], [0.67, 8.24, 23.51], [2.02, 14.14, 24.06], [3.36, 10.11, 0.55], [4.7, 12.27, 1.1], [3.36, 14.61, 1.68], [4.7, 10.58, 22.92], [3.36, 8.24, 23.51], [4.7, 14.14, 24.06], [-0.68, 8.73, 2.35], [-2.02, 10.98, 3.0], [-0.68, 13.23, 3.59], [-2.02, 15.45, 4.22], [-0.68, 9.63, 4.88], [-2.02, 11.89, 5.48], [-0.68, 14.1, 6.12], [-2.03, 8.27, 6.76], [-0.69, 10.53, 7.36], [-2.02, 12.75, 8.02], [-0.68, 14.99, 8.64], [-2.04, 9.18, 9.26], [-0.69, 11.42, 9.91], [-2.0, 13.61, 10.54], [-0.66, 15.92, 11.11], [-2.03, 10.04, 11.75], [-0.67, 14.04, 12.84], [-2.0, 11.86, 13.46], [-0.69, 9.58, 13.99], [-1.9, 15.38, 14.86], [-0.66, 13.18, 15.36], [-2.01, 10.94, 15.96], [-0.66, 8.72, 16.57], [-2.01, 14.53, 17.28], [-0.68, 12.3, 17.88], [-2.01, 10.07, 18.48], [-0.66, 15.92, 19.12], [-2.01, 13.66, 19.76], [-0.67, 11.42, 20.39], [-2.01, 9.2, 21.01], [-0.67, 15.01, 21.62], [-2.01, 12.76, 22.28], [2.01, 0.66, 2.35], [0.67, 2.92, 3.0], [2.01, 5.16, 3.58], [0.66, 7.39, 4.22], [2.01, 1.57, 4.88], [0.67, 3.82, 5.49], [2.0, 6.03, 6.08], [0.67, 0.2, 6.75], [2.01, 2.46, 7.37], [0.66, 4.69, 8.01], [2.01, 6.9, 8.58], [0.66, 1.12, 9.26], [2.0, 3.36, 9.91], [0.63, 5.54, 10.54], [1.94, 7.84, 10.92], [0.66, 1.97, 11.75], [1.98, 5.8, 12.74], [0.65, 3.78, 13.47], [2.02, 1.5, 13.99], [0.65, 7.37, 14.72], [2.02, 5.1, 15.36], [0.69, 2.89, 15.97], [2.03, 0.66, 16.57], [0.68, 6.49, 17.24], [2.02, 4.23, 17.86], [0.68, 2.01, 18.48], [2.02, 7.86, 19.12], [0.68, 5.6, 19.74], [2.02, 3.36, 20.39], [0.68, 1.13, 21.01], [2.02, 6.95, 21.61], [0.67, 4.7, 22.26], [2.01, 8.73, 2.35], [0.67, 10.98, 3.0], [2.01, 13.23, 3.6], [0.67, 15.45, 4.23], [2.01, 9.63, 4.88], [0.66, 11.89, 5.5], [2.01, 14.11, 6.13], [0.66, 8.26, 6.74], [2.0, 10.53, 7.36], [0.66, 12.77, 8.03], [2.01, 14.99, 8.67], [0.64, 9.21, 9.21], [2.0, 11.42, 9.9], [0.67, 13.61, 10.6], [2.0, 15.95, 11.18], [0.65, 10.08, 11.72], [2.01, 14.09, 12.85], [0.67, 11.94, 13.42], [1.97, 9.8, 14.14], [0.71, 15.45, 14.68], [2.03, 13.21, 15.34], [0.65, 10.98, 15.99], [2.02, 8.74, 16.63], [0.68, 14.55, 17.24], [2.02, 12.31, 17.86], [0.67, 10.08, 18.49], [2.02, 15.92, 19.11], [0.67, 13.66, 19.73], [2.02, 11.42, 20.38], [0.67, 9.2, 21.01], [2.02, 15.01, 21.61], [0.67, 12.76, 22.26], [4.7, 8.73, 2.35], [3.36, 10.98, 3.0], [4.7, 13.23, 3.59], [3.35, 15.45, 4.23], [4.7, 9.63, 4.88], [3.35, 11.89, 5.5], [4.69, 14.11, 6.13], [3.35, 8.26, 6.74], [4.7, 10.53, 7.36], [3.35, 12.77, 8.03], [4.69, 14.99, 8.66], [3.36, 9.19, 9.21], [4.69, 11.42, 9.91], [3.34, 13.62, 10.6], [4.67, 15.95, 11.17], [3.37, 10.12, 11.72], [4.71, 14.06, 12.84], [3.37, 11.95, 13.43], [4.74, 9.62, 14.06], [3.37, 15.45, 14.67], [4.72, 13.22, 15.34], [3.38, 10.99, 15.98], [4.73, 8.74, 16.61], [3.37, 14.56, 17.23], [4.72, 12.31, 17.86], [3.37, 10.08, 18.49], [4.71, 15.92, 19.11], [3.36, 13.66, 19.72], [4.71, 11.42, 20.39], [3.36, 9.2, 21.02], [4.7, 15.01, 21.61], [3.36, 12.76, 22.25], [2.49, 8.0, 13.01]]}, "run_times": ["search for forms and paths on the learned potential PET-MAD, 30 runs (107 to 153 atoms): 2 to 3,763 s each on 8 vCPUs (AMD EPYC, AMD EPYC 9755, Intel Xeon).", "search for forms and paths on the learned potential PET-MAD, 3 runs (151 to 153 atoms): 51 to 4,226 s each on 16 vCPUs (AMD EPYC, AMD EPYC 9755).", "r²SCAN relaxations of forms, paths and saddles in the DFT code, 66 runs (107 to 153 atoms): 158 to 7,938 s each on 8 vCPUs (AMD EPYC, AMD EPYC 9755, Intel Xeon, Intel Xeon 6975P-C).", "r²SCAN single point, with a search for lower electronic states, in the DFT code, 12 runs (109 to 152 atoms): 240 to 2,234 s each on 16 vCPUs (AMD EPYC, AMD EPYC 9755, Intel Xeon, Intel Xeon 6975P-C).", "PBEsol stresses of the perfect crystal, for its lattice, in the DFT code (1 atoms): 6 s on 16 vCPUs (AMD EPYC).", "PBEsol single point, with a search for lower electronic states, in the DFT code, 3 runs (109 to 152 atoms): 217 to 902 s each on 16 vCPUs (AMD EPYC, Intel Xeon).", "RPBE stresses of the perfect crystal, for its lattice, in the DFT code (1 atoms): 5 s on 16 vCPUs (AMD EPYC).", "RPBE single point, with a search for lower electronic states, in the DFT code, 3 runs (109 to 152 atoms): 337 to 934 s each on 16 vCPUs (Intel Xeon).", "PBEsol single point, with a search for lower electronic states, in the DFT code, 9 runs (108 to 153 atoms): 24 to 30 s each on one H100.", "RPBE single point, with a search for lower electronic states, in the DFT code, 9 runs (108 to 153 atoms): 20 to 31 s each on one H100.", "r²SCAN relaxations of forms, paths and saddles in the DFT code, 4 runs (153 atoms): 9 to 28 s each on one H100.", "force constants on the learned potential PET-MAD, from which DFT's optimiser starts (153 atoms): 63 s on 8 vCPUs (AMD EPYC 9755).", "r²SCAN single point, with a search for lower electronic states, in the DFT code, 12 runs (107 to 153 atoms): 35 to 75 s each on one H100.", "r²SCAN single point, with a search for lower electronic states, in the DFT code, 2 runs (108 to 152 atoms): 39 to 58 s each on one H200.", "PBEsol single point, with a search for lower electronic states, in the DFT code, 2 runs (107 atoms): 249 to 360 s each on 8 vCPUs (AMD EPYC, Intel Xeon).", "RPBE single point, with a search for lower electronic states, in the DFT code, 2 runs (107 atoms): 237 to 432 s each on 8 vCPUs (AMD EPYC, Intel Xeon).", "PBEsol single point, with a search for lower electronic states, in the DFT code (108 atoms): 25 s on one H200.", "RPBE single point, with a search for lower electronic states, in the DFT code (108 atoms): 25 s on one H200."]}